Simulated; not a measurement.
{"series": "Selective deposition: Ru(tmm)(CO)₃ [tricarbonyl(trimethylenemethane)ruthenium] on a layer of each inhibitor on amorphous Si₃N₄ with 4.3 NH₂ and 4.3 NH per nm²", "what_changes": "the inhibitor", "about": "These values are gathered from the members' own records, and the series may have further members that aren't given here. A pair of members is compared in the methods that have both. The methods disagree on it if two put it in opposite orders, each by more than any stated margin, and it's otherwise too close to tell if one is within that margin. Signs are counted likewise. A percentage is null where the mean size is within the margin. Agreement between methods doesn't show that they're right.", "quantities": [{"quantity": "the whole precursor's adsorption energy on the full layer, in eV", "methods_and_checks": ["Plane-wave PAW DFT on slabs in the DFT code. Learned potentials proposed the structures, r²SCAN+rVV10 converged them, and any other method is a single point on those. Energies have no zero-point terms. Each member has the fastest of its searched reactions, by transition-state theory at 250 °C and 10 Pa, so the sort can change along the series. A product can fall back until its by-product leaves, or until a further step uses it up, which is assumed to take a second. An H atom that splits off an arriving molecule on a metal is assumed not to return. The layer is one packing in a small periodic cell, on an ideal slab, and a missing molecule repeats in every cell. A real layer has a range of gaps, and boundaries and dirt, and can spread aside to make room. A co-reactant can also change it, as by hydrolysing a silane's remaining ligands. So these numbers don't say whether a real film grows. No barrier in a layer has been checked against a measurement. Forty cases on layers were searched again, from another seed and with twice the effort. In r²SCAN+rVV10, 76 bound states moved by 0.06 eV on average (5% of the binding), and three were lower by 0.2 to 0.9 eV. 126 reactions' tops moved by 0.15 eV (13% of their mean distance from the gas's level): 12 were lower by 0.2 to 1.3 eV, and 14 higher by 0.2 to 1.0. So the fastest rate at 250 °C moved over a hundredfold on 17 of 75 faces. Both searches share their potentials and their rules for sites, and can miss the same path. These are calculated steps on ideal slabs, and no forecast of whether or where a film grows, even where the methods agree. A rule that we built on such steps called 22 of 50 published cases of selective deposition rightly (44%), where always saying “no selectivity” gets 25."], "members": [{"member": "APTES [(3-aminopropyl)triethoxysilane]", "r²SCAN+rVV10": -0.77, "rev-vdW-DF2": -0.69, "optB88-vdW": -1.01, "HSE06-D3(BJ)": -0.76, "ωB97M-V": -0.82}, {"member": "AcOH [acetic acid]", "r²SCAN+rVV10": -0.65, "rev-vdW-DF2": -0.56, "optB88-vdW": -0.83, "HSE06-D3(BJ)": -0.67, "ωB97M-V": -0.73}, {"member": "BuNH₂ [butylamine]", "r²SCAN+rVV10": -0.78, "rev-vdW-DF2": -0.68, "optB88-vdW": -0.98, "HSE06-D3(BJ)": -0.79, "ωB97M-V": -0.87}, {"member": "CF₃COOH [trifluoroacetic acid]", "r²SCAN+rVV10": -0.61, "rev-vdW-DF2": -0.41, "optB88-vdW": -0.74, "HSE06-D3(BJ)": -0.44, "ωB97M-V": -0.59}, {"member": "HBpin [pinacolborane]", "r²SCAN+rVV10": -0.56, "rev-vdW-DF2": -0.47, "optB88-vdW": -0.76, "HSE06-D3(BJ)": -0.57, "ωB97M-V": -0.64}, {"member": "HCOOH [formic acid]", "r²SCAN+rVV10": -0.63, "rev-vdW-DF2": -0.54, "optB88-vdW": -0.79, "HSE06-D3(BJ)": -0.65, "ωB97M-V": -0.67}, {"member": "Hacac [acetylacetone (enol)]", "r²SCAN+rVV10": -0.48, "rev-vdW-DF2": -0.42, "optB88-vdW": -0.64, "HSE06-D3(BJ)": -0.5, "ωB97M-V": -0.53}, {"member": "Hhfac [hexafluoroacetylacetone (enol)]", "r²SCAN+rVV10": -0.56, "rev-vdW-DF2": -0.44, "optB88-vdW": -0.69, "HSE06-D3(BJ)": -0.45}, {"member": "Hthd [2,2,6,6-tetramethyl-3,5-heptanedione (enol)]", "r²SCAN+rVV10": -0.52, "rev-vdW-DF2": -0.45, "optB88-vdW": -0.69, "HSE06-D3(BJ)": -0.51, "ωB97M-V": -0.59}, {"member": "MeSO₃H [methanesulfonic acid]", "r²SCAN+rVV10": -0.68, "rev-vdW-DF2": -0.54, "optB88-vdW": -0.81, "HSE06-D3(BJ)": -0.68, "ωB97M-V": -0.74}, {"member": "PhCOOH [benzoic acid]", "r²SCAN+rVV10": -0.49, "rev-vdW-DF2": -0.45, "optB88-vdW": -0.67, "HSE06-D3(BJ)": -0.54, "ωB97M-V": -0.57}, {"member": "Si(nBu)(OH)₃ [butyltrihydroxysilane]", "r²SCAN+rVV10": -0.55, "rev-vdW-DF2": -0.47, "optB88-vdW": -0.72, "HSE06-D3(BJ)": -0.53, "ωB97M-V": -0.62}, {"member": "Si(nPr)Cl₃ [trichloro(propyl)silane]", "r²SCAN+rVV10": -0.62, "rev-vdW-DF2": -0.55, "optB88-vdW": -0.83, "HSE06-D3(BJ)": -0.64, "ωB97M-V": -0.69}, {"member": "SiMe₂Cl₂ [dichlorodimethylsilane]", "r²SCAN+rVV10": -0.55, "rev-vdW-DF2": -0.49, "optB88-vdW": -0.73, "HSE06-D3(BJ)": -0.58, "ωB97M-V": -0.61}, {"member": "benzotriazole", "r²SCAN+rVV10": -0.61, "rev-vdW-DF2": -0.51, "optB88-vdW": -0.78, "HSE06-D3(BJ)": -0.63, "ωB97M-V": -0.68}, {"member": "butanal", "r²SCAN+rVV10": -0.76, "rev-vdW-DF2": -0.63, "optB88-vdW": -0.91, "HSE06-D3(BJ)": -0.82, "ωB97M-V": -0.84}, {"member": "ethanedithiol [1,2-ethanedithiol]", "r²SCAN+rVV10": -0.53, "rev-vdW-DF2": -0.46, "optB88-vdW": -0.68, "HSE06-D3(BJ)": -0.57, "ωB97M-V": -0.61}, {"member": "nPrCOOH [butanoic acid]", "r²SCAN+rVV10": -0.56, "rev-vdW-DF2": -0.51, "optB88-vdW": -0.77, "HSE06-D3(BJ)": -0.63, "ωB97M-V": -0.62}, {"member": "tBuCOOH [pivalic acid]", "r²SCAN+rVV10": -0.43, "rev-vdW-DF2": -0.38, "optB88-vdW": -0.58, "HSE06-D3(BJ)": -0.44, "ωB97M-V": -0.49}, {"member": "triazole [1,2,4-triazole]", "r²SCAN+rVV10": -0.69, "rev-vdW-DF2": -0.58, "optB88-vdW": -0.83, "HSE06-D3(BJ)": -0.68}]}, {"quantity": "the energy of the fastest reaction's top on the full layer, from the reactants, in eV", "methods_and_checks": ["Plane-wave PAW DFT on slabs in the DFT code. Learned potentials proposed the structures, r²SCAN+rVV10 converged them, and any other method is a single point on those. Energies have no zero-point terms. Each member has the fastest of its searched reactions, by transition-state theory at 250 °C and 10 Pa, so the sort can change along the series. A product can fall back until its by-product leaves, or until a further step uses it up, which is assumed to take a second. An H atom that splits off an arriving molecule on a metal is assumed not to return. The layer is one packing in a small periodic cell, on an ideal slab, and a missing molecule repeats in every cell. A real layer has a range of gaps, and boundaries and dirt, and can spread aside to make room. A co-reactant can also change it, as by hydrolysing a silane's remaining ligands. So these numbers don't say whether a real film grows. No barrier in a layer has been checked against a measurement. Forty cases on layers were searched again, from another seed and with twice the effort. In r²SCAN+rVV10, 76 bound states moved by 0.06 eV on average (5% of the binding), and three were lower by 0.2 to 0.9 eV. 126 reactions' tops moved by 0.15 eV (13% of their mean distance from the gas's level): 12 were lower by 0.2 to 1.3 eV, and 14 higher by 0.2 to 1.0. So the fastest rate at 250 °C moved over a hundredfold on 17 of 75 faces. Both searches share their potentials and their rules for sites, and can miss the same path. These are calculated steps on ideal slabs, and no forecast of whether or where a film grows, even where the methods agree. A rule that we built on such steps called 22 of 50 published cases of selective deposition rightly (44%), where always saying “no selectivity” gets 25."], "members": [{"member": "APTES [(3-aminopropyl)triethoxysilane]", "note": "Ru(tmm)(CO)₃ → Ru(tmm)(CO)₂* + CO.", "r²SCAN+rVV10": 1.02, "rev-vdW-DF2": 1.09, "optB88-vdW": 0.7, "HSE06-D3(BJ)": 0.99, "ωB97M-V": 0.74}, {"member": "AcOH [acetic acid]", "note": "[C₂H₃O₂]* + Ru(tmm)(CO)₃ → [C₂H₃O₂]Ru(tmm)(CO)₂* + CO, where the inhibitor's group is in square brackets.", "r²SCAN+rVV10": 1.32, "rev-vdW-DF2": 1.36, "optB88-vdW": 1.05, "HSE06-D3(BJ)": 1.34, "ωB97M-V": 1.17}, {"member": "BuNH₂ [butylamine]", "note": "N–H* + Ru(tmm)(CO)₃ → N–Ru(CO)₃(tmm·H)*, where the product has changes beyond this equation (1 C–N bond formed with the face's N). Somewhere on its path other bonds changed too, or an inhibitor was pushed up.", "r²SCAN+rVV10": 0.5, "rev-vdW-DF2": 0.61, "optB88-vdW": 0.26, "HSE06-D3(BJ)": 0.62, "ωB97M-V": 0.69}, {"member": "CF₃COOH [trifluoroacetic acid]", "note": "[C₂F₃O₂]* + Ru(tmm)(CO)₃ → [C₂F₃O₂]Ru(tmm)(CO)₂* + CO, where the inhibitor's group is in square brackets.", "r²SCAN+rVV10": 1.21, "rev-vdW-DF2": 1.38, "optB88-vdW": 0.97, "HSE06-D3(BJ)": 1.37, "ωB97M-V": 1.02}, {"member": "HBpin [pinacolborane]", "note": "[C₆H₁₂BO₂]* + Ru(tmm)(CO)₃ → [C₆H₁₂BO₂]Ru(tmm)(CO)₂* + CO, where the inhibitor's group is in square brackets.", "r²SCAN+rVV10": 1.61, "rev-vdW-DF2": 1.8, "optB88-vdW": 1.28, "HSE06-D3(BJ)": 1.68, "ωB97M-V": 1.23}, {"member": "HCOOH [formic acid]", "note": "Ru(tmm)(CO)₃ → Ru(tmm)(CO)₂* + CO.", "r²SCAN+rVV10": 1.16, "rev-vdW-DF2": 1.21, "optB88-vdW": 0.85, "HSE06-D3(BJ)": 1.1, "ωB97M-V": 0.98}, {"member": "Hacac [acetylacetone (enol)]", "note": "[C₅H₇O₂]* + Ru(tmm)(CO)₃ → [C₅H₇O₂]Ru(tmm)(CO)₂* + CO, where the inhibitor's group is in square brackets. Its top is a constrained structure, and no saddle.", "r²SCAN+rVV10": 1.41, "rev-vdW-DF2": 1.43, "optB88-vdW": 1.21, "HSE06-D3(BJ)": 1.48, "ωB97M-V": 1.45}, {"member": "Hhfac [hexafluoroacetylacetone (enol)]", "note": "[C₅HF₆O₂]* + Ru(tmm)(CO)₃ → [C₅HF₆O₂]Ru(tmm)(CO)₂* + CO, where the inhibitor's group is in square brackets.", "r²SCAN+rVV10": 1.56, "rev-vdW-DF2": 1.78, "optB88-vdW": 1.36, "HSE06-D3(BJ)": 1.76}, {"member": "Hthd [2,2,6,6-tetramethyl-3,5-heptanedione (enol)]", "note": "[C₁₁H₁₉O₂]* + Ru(tmm)(CO)₃ → [C₁₁H₁₉O₂]Ru(tmm)(CO)₂* + CO, where the inhibitor's group is in square brackets.", "r²SCAN+rVV10": 2.06, "rev-vdW-DF2": 2.13, "optB88-vdW": 1.85, "HSE06-D3(BJ)": 2.1, "ωB97M-V": 1.82}, {"member": "MeSO₃H [methanesulfonic acid]", "note": "[CH₃O₃S]* + Ru(tmm)(CO)₃ → [CH₃O₃S]Ru(tmm)(CO)₂* + CO, where the inhibitor's group is in square brackets.", "r²SCAN+rVV10": 1.3, "rev-vdW-DF2": 1.36, "optB88-vdW": 1.08, "HSE06-D3(BJ)": 1.28, "ωB97M-V": 1.11}, {"member": "PhCOOH [benzoic acid]", "note": "N–H* + Ru(tmm)(CO)₃ → N–Ru(CO)₃(tmm·H)*. Its top is a constrained structure, and no saddle.", "r²SCAN+rVV10": 4.33, "rev-vdW-DF2": 4.65, "optB88-vdW": 4.33, "HSE06-D3(BJ)": 4.79, "ωB97M-V": 4.35}, {"member": "Si(nBu)(OH)₃ [butyltrihydroxysilane]", "note": "[C₄H₁₁O₃Si]* + Ru(tmm)(CO)₃ → [C₄H₁₁O₃Si]Ru(tmm)(CO)₂* + CO, where the inhibitor's group is in square brackets.", "r²SCAN+rVV10": 1.55, "rev-vdW-DF2": 1.69, "optB88-vdW": 1.24, "HSE06-D3(BJ)": 1.73, "ωB97M-V": 1.41}, {"member": "Si(nPr)Cl₃ [trichloro(propyl)silane]", "note": "Ru(tmm)(CO)₃ → Ru(tmm)(CO)₂* + CO. Its top is a constrained structure, and no saddle.", "r²SCAN+rVV10": 1.92, "rev-vdW-DF2": 2.02, "optB88-vdW": 1.62, "HSE06-D3(BJ)": 1.89, "ωB97M-V": 1.53}, {"member": "SiMe₂Cl₂ [dichlorodimethylsilane]", "note": "N–H* + Ru(tmm)(CO)₃ → N–Ru(CO)₃(tmm·H)*. Its top is a constrained structure, and no saddle.", "r²SCAN+rVV10": 2.08, "rev-vdW-DF2": 2.24, "optB88-vdW": 1.93, "HSE06-D3(BJ)": 2.15, "ωB97M-V": 1.94}, {"member": "benzotriazole", "note": "Ru(tmm)(CO)₃ → Ru(tmm)(CO)₂* + CO. Its top is a constrained structure, and no saddle.", "r²SCAN+rVV10": 3.0, "rev-vdW-DF2": 3.24, "optB88-vdW": 2.81, "HSE06-D3(BJ)": 3.16, "ωB97M-V": 2.63}, {"member": "butanal", "note": "Ru(tmm)(CO)₃ → Ru(tmm)(CO)₂* + CO.", "rev-vdW-DF2": 1.01, "optB88-vdW": 0.69, "HSE06-D3(BJ)": 0.91, "ωB97M-V": 0.84}, {"member": "ethanedithiol [1,2-ethanedithiol]", "note": "[C₂H₅S₂]* + Ru(tmm)(CO)₃ → [C₂H₅S₂]Ru(tmm)(CO)₂* + CO, where the inhibitor's group is in square brackets.", "r²SCAN+rVV10": 1.17, "rev-vdW-DF2": 1.17, "optB88-vdW": 0.9, "HSE06-D3(BJ)": 1.13, "ωB97M-V": 0.99}, {"member": "nPrCOOH [butanoic acid]", "note": "[C₄H₇O₂]* + Ru(tmm)(CO)₃ → [C₄H₇O₂]Ru(tmm)(CO)₂* + CO, where the inhibitor's group is in square brackets.", "r²SCAN+rVV10": 1.72, "rev-vdW-DF2": 1.89, "optB88-vdW": 1.5, "HSE06-D3(BJ)": 1.82, "ωB97M-V": 1.44}, {"member": "tBuCOOH [pivalic acid]", "note": "[C₅H₉O₂]* + Ru(tmm)(CO)₃ → [C₅H₉O₂]Ru(tmm)(CO)₂* + CO, where the inhibitor's group is in square brackets. ", "rev-vdW-DF2": 1.72, "optB88-vdW": 1.43, "ωB97M-V": 1.41}, {"member": "triazole [1,2,4-triazole]", "note": "Ru(tmm)(CO)₃ → Ru(tmm)(CO)₂* + CO. Its product has no bond to the surface, and may desorb.", "r²SCAN+rVV10": 1.33, "rev-vdW-DF2": 1.47, "optB88-vdW": 1.08, "HSE06-D3(BJ)": 1.34}]}, {"quantity": "the whole precursor's adsorption energy on the layer with one molecule missing, in eV", "methods_and_checks": ["Plane-wave PAW DFT on slabs in the DFT code. Learned potentials proposed the structures, r²SCAN+rVV10 converged them, and any other method is a single point on those. Energies have no zero-point terms. Each member has the fastest of its searched reactions, by transition-state theory at 250 °C and 10 Pa, so the sort can change along the series. A product can fall back until its by-product leaves, or until a further step uses it up, which is assumed to take a second. An H atom that splits off an arriving molecule on a metal is assumed not to return. The layer is one packing in a small periodic cell, on an ideal slab, and a missing molecule repeats in every cell. A real layer has a range of gaps, and boundaries and dirt, and can spread aside to make room. A co-reactant can also change it, as by hydrolysing a silane's remaining ligands. So these numbers don't say whether a real film grows. No barrier in a layer has been checked against a measurement. Forty cases on layers were searched again, from another seed and with twice the effort. In r²SCAN+rVV10, 76 bound states moved by 0.06 eV on average (5% of the binding), and three were lower by 0.2 to 0.9 eV. 126 reactions' tops moved by 0.15 eV (13% of their mean distance from the gas's level): 12 were lower by 0.2 to 1.3 eV, and 14 higher by 0.2 to 1.0. So the fastest rate at 250 °C moved over a hundredfold on 17 of 75 faces. Both searches share their potentials and their rules for sites, and can miss the same path. These are calculated steps on ideal slabs, and no forecast of whether or where a film grows, even where the methods agree. A rule that we built on such steps called 22 of 50 published cases of selective deposition rightly (44%), where always saying “no selectivity” gets 25."], "members": [{"member": "APTES [(3-aminopropyl)triethoxysilane]", "r²SCAN+rVV10": -0.84, "rev-vdW-DF2": -0.72, "optB88-vdW": -1.06, "HSE06-D3(BJ)": -0.89, "ωB97M-V": -0.91}, {"member": "AcOH [acetic acid]", "r²SCAN+rVV10": -0.7, "rev-vdW-DF2": -0.54, "optB88-vdW": -0.84, "HSE06-D3(BJ)": -0.66, "ωB97M-V": -0.73}, {"member": "BuNH₂ [butylamine]", "r²SCAN+rVV10": -0.73, "rev-vdW-DF2": -0.63, "optB88-vdW": -0.9, "HSE06-D3(BJ)": -0.81, "ωB97M-V": -0.81}, {"member": "CF₃COOH [trifluoroacetic acid]", "r²SCAN+rVV10": -0.77, "rev-vdW-DF2": -0.6, "optB88-vdW": -0.92, "HSE06-D3(BJ)": -0.66, "ωB97M-V": -0.78}, {"member": "HBpin [pinacolborane]", "r²SCAN+rVV10": -0.79, "rev-vdW-DF2": -0.67, "optB88-vdW": -0.97, "HSE06-D3(BJ)": -0.88, "ωB97M-V": -0.89}, {"member": "HCOOH [formic acid]", "r²SCAN+rVV10": -0.66, "rev-vdW-DF2": -0.53, "optB88-vdW": -0.79, "HSE06-D3(BJ)": -0.66, "ωB97M-V": -0.68}, {"member": "Hacac [acetylacetone (enol)]", "r²SCAN+rVV10": -0.66, "rev-vdW-DF2": -0.58, "optB88-vdW": -0.9, "HSE06-D3(BJ)": -0.58, "ωB97M-V": -0.71}, {"member": "Hhfac [hexafluoroacetylacetone (enol)]", "r²SCAN+rVV10": -0.78, "rev-vdW-DF2": -0.66, "optB88-vdW": -0.94, "HSE06-D3(BJ)": -0.82, "ωB97M-V": -0.83}, {"member": "Hthd [2,2,6,6-tetramethyl-3,5-heptanedione (enol)]", "r²SCAN+rVV10": -0.77, "rev-vdW-DF2": -0.62, "optB88-vdW": -0.95, "HSE06-D3(BJ)": -0.79, "ωB97M-V": -0.89}, {"member": "MeSO₃H [methanesulfonic acid]", "r²SCAN+rVV10": -0.67, "rev-vdW-DF2": -0.58, "optB88-vdW": -0.84, "HSE06-D3(BJ)": -0.71, "ωB97M-V": -0.71}, {"member": "PhCOOH [benzoic acid]", "r²SCAN+rVV10": -0.58, "rev-vdW-DF2": -0.48, "optB88-vdW": -0.75, "HSE06-D3(BJ)": -0.61, "ωB97M-V": -0.65}, {"member": "Si(nBu)(OH)₃ [butyltrihydroxysilane]", "r²SCAN+rVV10": -0.73, "rev-vdW-DF2": -0.64, "optB88-vdW": -0.95, "HSE06-D3(BJ)": -0.7, "ωB97M-V": -0.8}, {"member": "Si(nPr)Cl₃ [trichloro(propyl)silane]", "r²SCAN+rVV10": -0.52, "rev-vdW-DF2": -0.44, "optB88-vdW": -0.66, "HSE06-D3(BJ)": -0.54, "ωB97M-V": -0.57}, {"member": "SiMe₂Cl₂ [dichlorodimethylsilane]", "r²SCAN+rVV10": -0.59, "rev-vdW-DF2": -0.52, "optB88-vdW": -0.8, "HSE06-D3(BJ)": -0.62, "ωB97M-V": -0.65}, {"member": "benzotriazole", "r²SCAN+rVV10": -0.74, "rev-vdW-DF2": -0.61, "optB88-vdW": -0.94, "HSE06-D3(BJ)": -0.75, "ωB97M-V": -0.82}, {"member": "ethanedithiol [1,2-ethanedithiol]", "r²SCAN+rVV10": -0.77, "rev-vdW-DF2": -0.69, "optB88-vdW": -0.98, "HSE06-D3(BJ)": -0.83, "ωB97M-V": -0.9}, {"member": "nPrCOOH [butanoic acid]", "r²SCAN+rVV10": -0.6, "rev-vdW-DF2": -0.54, "optB88-vdW": -0.77, "HSE06-D3(BJ)": -0.61, "ωB97M-V": -0.66}, {"member": "tBuCOOH [pivalic acid]", "r²SCAN+rVV10": -0.72, "rev-vdW-DF2": -0.63, "optB88-vdW": -0.97, "HSE06-D3(BJ)": -0.72, "ωB97M-V": -0.82}, {"member": "triazole [1,2,4-triazole]", "r²SCAN+rVV10": -0.81, "rev-vdW-DF2": -0.7, "optB88-vdW": -0.96, "HSE06-D3(BJ)": -0.8, "ωB97M-V": -0.86}]}, {"quantity": "the energy of the fastest reaction's top on the layer with one molecule missing, from the reactants, in eV", "methods_and_checks": ["Plane-wave PAW DFT on slabs in the DFT code. Learned potentials proposed the structures, r²SCAN+rVV10 converged them, and any other method is a single point on those. Energies have no zero-point terms. Each member has the fastest of its searched reactions, by transition-state theory at 250 °C and 10 Pa, so the sort can change along the series. A product can fall back until its by-product leaves, or until a further step uses it up, which is assumed to take a second. An H atom that splits off an arriving molecule on a metal is assumed not to return. The layer is one packing in a small periodic cell, on an ideal slab, and a missing molecule repeats in every cell. A real layer has a range of gaps, and boundaries and dirt, and can spread aside to make room. A co-reactant can also change it, as by hydrolysing a silane's remaining ligands. So these numbers don't say whether a real film grows. No barrier in a layer has been checked against a measurement. Forty cases on layers were searched again, from another seed and with twice the effort. In r²SCAN+rVV10, 76 bound states moved by 0.06 eV on average (5% of the binding), and three were lower by 0.2 to 0.9 eV. 126 reactions' tops moved by 0.15 eV (13% of their mean distance from the gas's level): 12 were lower by 0.2 to 1.3 eV, and 14 higher by 0.2 to 1.0. So the fastest rate at 250 °C moved over a hundredfold on 17 of 75 faces. Both searches share their potentials and their rules for sites, and can miss the same path. These are calculated steps on ideal slabs, and no forecast of whether or where a film grows, even where the methods agree. A rule that we built on such steps called 22 of 50 published cases of selective deposition rightly (44%), where always saying “no selectivity” gets 25."], "members": [{"member": "APTES [(3-aminopropyl)triethoxysilane]", "note": "Ru(tmm)(CO)₃ → Ru(tmm)(CO)₂* + CO.", "r²SCAN+rVV10": 0.84, "rev-vdW-DF2": 0.91, "optB88-vdW": 0.52, "HSE06-D3(BJ)": 0.85, "ωB97M-V": 0.71}, {"member": "AcOH [acetic acid]", "note": "[C₂H₃O₂]* + Ru(tmm)(CO)₃ → [C₂H₃O₂]Ru(tmm)(CO)₂* + CO, where the inhibitor's group is in square brackets.", "r²SCAN+rVV10": 1.07, "rev-vdW-DF2": 1.15, "optB88-vdW": 0.81, "HSE06-D3(BJ)": 1.09, "ωB97M-V": 0.88}, {"member": "BuNH₂ [butylamine]", "note": "Ru(tmm)(CO)₃ → Ru(tmm)(CO)₂* + CO. Somewhere on its path other bonds changed too, or an inhibitor was pushed up.", "r²SCAN+rVV10": 0.86, "rev-vdW-DF2": 0.95, "optB88-vdW": 0.61, "HSE06-D3(BJ)": 0.83, "ωB97M-V": 0.76}, {"member": "CF₃COOH [trifluoroacetic acid]", "note": "[C₂F₃O₂]* + Ru(tmm)(CO)₃ → [C₂F₃O₂]Ru(tmm)(CO)₂* + CO, where the inhibitor's group is in square brackets.", "r²SCAN+rVV10": 1.13, "rev-vdW-DF2": 1.26, "optB88-vdW": 0.89, "HSE06-D3(BJ)": 1.2, "ωB97M-V": 0.95}, {"member": "HBpin [pinacolborane]", "note": "Ru(tmm)(CO)₃ → Ru(tmm)(CO)₂* + CO.", "r²SCAN+rVV10": 0.91, "rev-vdW-DF2": 0.97, "optB88-vdW": 0.6, "HSE06-D3(BJ)": 0.9, "ωB97M-V": 0.82}, {"member": "HCOOH [formic acid]", "note": "[CHO₂]* + Ru(tmm)(CO)₃ → [CHO₂]Ru(tmm)(CO)₂* + CO, where the inhibitor's group is in square brackets.", "r²SCAN+rVV10": 1.0, "rev-vdW-DF2": 1.08, "optB88-vdW": 0.78, "HSE06-D3(BJ)": 1.03, "ωB97M-V": 0.9}, {"member": "Hacac [acetylacetone (enol)]", "note": "[C₅H₇O₂]* + Ru(tmm)(CO)₃ → [C₅H₇O₂]Ru(tmm)(CO)₂* + CO, where the inhibitor's group is in square brackets.", "r²SCAN+rVV10": 1.19, "rev-vdW-DF2": 1.25, "optB88-vdW": 1.02, "HSE06-D3(BJ)": 1.27, "ωB97M-V": 1.1}, {"member": "Hhfac [hexafluoroacetylacetone (enol)]", "note": "N–H* + Ru(tmm)(CO)₃ → N–Ru(CO)₃(tmm·H)*.", "r²SCAN+rVV10": 0.39, "rev-vdW-DF2": 0.41, "optB88-vdW": 0.1, "HSE06-D3(BJ)": 0.39, "ωB97M-V": 0.59}, {"member": "Hthd [2,2,6,6-tetramethyl-3,5-heptanedione (enol)]", "note": "Ru(tmm)(CO)₃ → Ru(tmm)(CO)₂* + CO.", "r²SCAN+rVV10": 1.14, "rev-vdW-DF2": 1.25, "optB88-vdW": 0.83, "HSE06-D3(BJ)": 1.05, "ωB97M-V": 0.82}, {"member": "MeSO₃H [methanesulfonic acid]", "note": "[CH₃O₃S]* + Ru(tmm)(CO)₃ → [CH₃O₃S]Ru(tmm)(CO)₂* + CO, where the inhibitor's group is in square brackets.", "r²SCAN+rVV10": 1.27, "rev-vdW-DF2": 1.32, "optB88-vdW": 1.04, "HSE06-D3(BJ)": 1.23, "ωB97M-V": 1.08}, {"member": "PhCOOH [benzoic acid]", "note": "[C₇H₅O₂]* + Ru(tmm)(CO)₃ → [C₇H₅O₂]Ru(tmm)(CO)₂* + CO, where the inhibitor's group is in square brackets.", "r²SCAN+rVV10": 1.34, "rev-vdW-DF2": 1.48, "optB88-vdW": 1.07, "HSE06-D3(BJ)": 1.37, "ωB97M-V": 1.04}, {"member": "Si(nBu)(OH)₃ [butyltrihydroxysilane]", "note": "[C₄H₁₁O₃Si]* + Ru(tmm)(CO)₃ → [C₄H₁₁O₃Si]Ru(tmm)(CO)₂* + CO, where the inhibitor's group is in square brackets.", "r²SCAN+rVV10": 1.15, "rev-vdW-DF2": 1.23, "optB88-vdW": 0.85, "HSE06-D3(BJ)": 1.25, "ωB97M-V": 0.99}, {"member": "Si(nPr)Cl₃ [trichloro(propyl)silane]", "note": "Ru(tmm)(CO)₃ → Ru(tmm)(CO)₂* + CO, at another place.", "r²SCAN+rVV10": 1.56, "rev-vdW-DF2": 1.61, "optB88-vdW": 1.27, "HSE06-D3(BJ)": 1.47, "ωB97M-V": 1.26}, {"member": "SiMe₂Cl₂ [dichlorodimethylsilane]", "note": "Ru(tmm)(CO)₃ → Ru(tmm)(CO)₂* + CO.", "r²SCAN+rVV10": 1.27, "rev-vdW-DF2": 1.35, "optB88-vdW": 1.01, "HSE06-D3(BJ)": 1.24, "ωB97M-V": 1.08}, {"member": "benzotriazole", "note": "Ru(tmm)(CO)₃ → Ru(tmm)(CO)₂* + CO.", "r²SCAN+rVV10": 1.18, "rev-vdW-DF2": 1.33, "optB88-vdW": 0.8, "HSE06-D3(BJ)": 1.23, "ωB97M-V": 0.83}, {"member": "ethanedithiol [1,2-ethanedithiol]", "note": "[C₂H₅S₂]* + Ru(tmm)(CO)₃ → [C₂H₅S₂]Ru(tmm)(CO)₂* + CO, where the inhibitor's group is in square brackets.", "r²SCAN+rVV10": 1.16, "rev-vdW-DF2": 1.17, "HSE06-D3(BJ)": 1.14, "ωB97M-V": 1.05}, {"member": "nPrCOOH [butanoic acid]", "note": "[C₄H₇O₂]* + Ru(tmm)(CO)₃ → [C₄H₇O₂]Ru(tmm)(CO)₂* + CO, where the inhibitor's group is in square brackets.", "r²SCAN+rVV10": 1.58, "optB88-vdW": 1.29, "HSE06-D3(BJ)": 1.63, "ωB97M-V": 1.34}, {"member": "tBuCOOH [pivalic acid]", "note": "[C₅H₉O₂]* + Ru(tmm)(CO)₃ → [C₅H₉O₂]Ru(tmm)(CO)₂* + CO, where the inhibitor's group is in square brackets.", "r²SCAN+rVV10": 1.18, "rev-vdW-DF2": 1.28, "optB88-vdW": 0.86, "HSE06-D3(BJ)": 1.18, "ωB97M-V": 0.9}, {"member": "triazole [1,2,4-triazole]", "note": "[C₂H₂N₃]* + Ru(tmm)(CO)₃ → [C₂H₂N₃]Ru(tmm)(CO)₂* + CO, where the inhibitor's group is in square brackets. Its top is a constrained structure, and no saddle.", "r²SCAN+rVV10": 0.26, "rev-vdW-DF2": 0.36, "optB88-vdW": 0.11, "HSE06-D3(BJ)": 0.34, "ωB97M-V": 0.21}]}]}